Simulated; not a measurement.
{"series": "Adsorption of water and the alcohols, ROH, on amorphous Si₂N₂O with 1.7 NH₂, 3.4 OH and 3.4 NH per nm²", "what_changes": "the group R", "about": "These values are gathered from the members' own records, and the series may have further members that aren't given here. A pair of members is compared in the methods that have both. The methods disagree on it if two put it in opposite orders, each by more than any stated margin, and it's otherwise too close to tell if one is within that margin. Signs are counted likewise. A percentage is null where the mean size is within the margin. Agreement between methods doesn't show that they're right.", "quantities": [{"quantity": "adsorption energy, in eV", "methods_and_checks": ["Plane-wave PAW DFT, with one adsorbate in a periodic slab's cell. A learned potential proposed the poses, r²SCAN+rVV10 relaxed the best, and the other functionals took its lowest structure, which they relaxed again on metals and left as it was elsewhere, so another form may be lower in them. Each value is for the lowest structure found in which the adsorbate stays whole, counted from the clean slab and the free adsorbate, and is negative for binding. A member that reacted in every start, or in effect in its lowest structure, is missing. Reactions weren't searched for and no barrier was calculated, so a member with no remark on a lower product may be only metastable too. Members can also differ in their cell, as each one's coverage shows, and unlike surfaces in their slab's thickness and in how fully they're ended."], "members": [{"member": "H2O", "note": "0.8 per nm²; hydrogen-bonded; counted from a metastable form of the clean slab; its class is unchecked against measurements", "r²SCAN+rVV10": -0.89, "rev-vdW-DF2": -0.83, "RPBE-D3": -0.71, "HSE06-D3": -0.86, "ωB97M-V": -0.8}, {"member": "MeOH", "note": "0.8 per nm²; hydrogen-bonded; counted from a metastable form of the clean slab; its class is unchecked against measurements", "r²SCAN+rVV10": -0.96, "rev-vdW-DF2": -0.92, "RPBE-D3": -0.83, "HSE06-D3": -0.93, "ωB97M-V": -0.88}, {"member": "EtOH", "note": "0.8 per nm²; hydrogen-bonded; counted from a metastable form of the clean slab; its class is unchecked against measurements", "r²SCAN+rVV10": -0.95, "rev-vdW-DF2": -0.91, "RPBE-D3": -0.84, "HSE06-D3": -0.93, "ωB97M-V": -0.9}, {"member": "iPrOH", "note": "0.8 per nm²; hydrogen-bonded; counted from a metastable form of the clean slab; its class is unchecked against measurements", "r²SCAN+rVV10": -0.98, "rev-vdW-DF2": -0.93, "RPBE-D3": -0.87, "HSE06-D3": -0.97, "ωB97M-V": -0.94}, {"member": "BuOH", "note": "0.8 per nm²; hydrogen-bonded; counted from a metastable form of the clean slab; its class is unchecked against measurements", "r²SCAN+rVV10": -1.13, "rev-vdW-DF2": -1.06, "RPBE-D3": -1.01, "HSE06-D3": -1.11, "ωB97M-V": -1.07}], "agreement": {"margin": 0.05, "all methods": {"on_each_member's_sign": {"agree": 5, "disagree": 0}, "on_each_pair's_order": {"agree": 7, "disagree": 0, "too_close_to_tell": 3}}, "rev-vdW-DF2 against r²SCAN+rVV10": {"on_each_member's_sign": {"agree": 5, "disagree": 0}, "on_each_pair's_order": {"agree": 7, "disagree": 0, "too_close_to_tell": 3}, "mean_difference": 0.052, "mean_absolute_difference_as_percent_of_the_mean_size": 5.3, "mean_absolute_difference_in_changes_between_members_as_percent_of_their_mean_size": 15.7}, "RPBE-D3 against r²SCAN+rVV10": {"on_each_member's_sign": {"agree": 5, "disagree": 0}, "on_each_pair's_order": {"agree": 7, "disagree": 0, "too_close_to_tell": 3}, "mean_difference": 0.13, "mean_absolute_difference_as_percent_of_the_mean_size": 13.2, "mean_absolute_difference_in_changes_between_members_as_percent_of_their_mean_size": 31.4}, "HSE06-D3 against r²SCAN+rVV10": {"on_each_member's_sign": {"agree": 5, "disagree": 0}, "on_each_pair's_order": {"agree": 7, "disagree": 0, "too_close_to_tell": 3}, "mean_difference": 0.022, "mean_absolute_difference_as_percent_of_the_mean_size": 2.2, "mean_absolute_difference_in_changes_between_members_as_percent_of_their_mean_size": 9.8}, "ωB97M-V against r²SCAN+rVV10": {"on_each_member's_sign": {"agree": 5, "disagree": 0}, "on_each_pair's_order": {"agree": 7, "disagree": 0, "too_close_to_tell": 3}, "mean_difference": 0.064, "mean_absolute_difference_as_percent_of_the_mean_size": 6.5, "mean_absolute_difference_in_changes_between_members_as_percent_of_their_mean_size": 25.5}}}]}